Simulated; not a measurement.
{"material": "P4/mbm V₃B₂(100) on Fm-3m BaSe(100)", "family": "metals on semiconductors and insulators", "design": {"substrate": "BaSe", "film": "V3B2", "fit": 1}, "method": "One abrupt interface between two stoichiometric slabs in vacuum, at 0 K, with the film strained to the substrate. Each crystal was relaxed beforehand in r²SCAN+rVV10 in VASP. The learned potential PET-MAD ranked its faces and endings, and with D3 chose the arrangement, and but for a ferromagnet set the film's thinning and inner displacements and each slab's far face, which DFT holds as they are. r²SCAN+rVV10 in our DFT code (PAW, 480 eV, dipole correction) relaxed up to 6 Å on each side of the interface, and the same atoms of each slab alone, for up to three pairs of endings. The values are those of the pair with the highest work of separation less what its two cuts cost in the potential. Band edges are those of the unstrained bulk crystals in HSE06, plus any spin–orbit shift from r²SCAN in VASP, lined up by the atoms' potentials in each slab's middle, and followed to the interface along any field there.", "check_against_measurements": {"summary": "The barriers were compared with published measurements on 249 pairs, whatever face was measured and with a pair's two barriers related by its measured gap, and were 0.45 eV off for electrons and 0.53 for holes (root mean square), with the largest misses on wide gaps. Their differences between two substrates under one metal beat predicting none, though for electrons only narrowly without the gaps of over 5 eV, but those between two metals on one substrate didn't: they were 0.44 eV off against 0.38, though 70% of those measured at 0.2 eV or more had the right sign. The works were compared with those of 62 pairs, mostly from liquid drops on ceramics or glass and then raised by 28% (the median by which the solid metals' calculated surface energies exceed their liquids' measured surface tensions), and were 0.76 J/m² too high on average, most of all on nitrides, SiC and diamond, and their differences were worse than predicting none (1.04 against 0.54 J/m²). The dipole is unchecked. Where two metals' barriers were calculated to differ by 0.65 eV or more, the measured difference was typically a third of that, so a ranking of metals is the calculation's, and may not hold in real contacts. The 25 electron barriers that were calculated at 0.6 eV or less, with 1.5 eV or more for holes, were 0.5 eV too low on average. About a fifth of the library was added after this comparison: most of its magnets, ordered alloys and semimetals, every crystal of over 24 atoms, and those with Pr, Nd or a noble gas. Eleven electron barriers with those metals, seven of them Cr's, were then 0.77 eV off, or 0.43 without Cr on BN, which was 2.2 eV too low. Three more were stopped unfinished.", "properties": {"electron barrier": {"bar": "missed, with an error in a change of substrate of 0.63 eV, against a bar of 0.40 and 1.31 for predicting no change", "least_change_taken_as_resolved": "0.65 eV"}, "hole barrier": {"bar": "missed, with an error in a change of substrate of 0.80 eV, against a bar of 0.40 and 1.71 for predicting no change", "least_change_taken_as_resolved": "0.8 eV"}}, "failed": {"a barrier's change between two metals on one substrate": "an error of 0.44 eV, against a bar of 0.40 and 0.38 for predicting no change", "work of separation": "an error in a change of 1.04 J/m², against a bar of 0.45 and 0.54 for predicting no change"}}, "known_limit": "Against measurements of liquid metals on crystals with a gap, this method's works of separation did worse than predicting no change. They are those of ideal, clean faces, and can be many times the measured ones, above all on diamond, SiC and nitrides. Where a line on other endings gives only their values, their warnings weren't printed. Such an ending may have a field, charge in its bands, next to no gap or rearranged atoms, as about half of those in a test of junctions did. Our DFT code often warns that a k-mesh, which is shifted off Γ, lacks the crystal's symmetry. For 107 bulk crystals with that warning, the HSE06 gaps were within 0.1 eV of VASP's. Its effect on the slabs is untested.", "warnings": ["Nothing tests whether the two crystals would react, or whether this interface could be grown. Other faces, endings or oxygen contents can give very different values."], "caution": "Some of these results are doubtful; see the notes after them.", "substrate": {"formula": "BaSe", "space_group": "Fm-3m", "lattice_lengths_A": [6.609, 6.609, 6.609], "face": "(100)", "cells_in_the_ending": 1, "outer_planes_before_relaxing": "BaSe, BaSe at 3.3 Å", "hse06_gap_eV": 2.67, "spin_orbit_coupling_included": true, "bare_ionisation_energy_eV": 4.77, "bare_electron_affinity_eV": 2.1}, "film": {"formula": "V3B2", "space_group": "P4/mbm", "lattice_lengths_A": [5.698, 5.698, 3.003], "face": "(100)", "cells_in_the_ending": 1, "outer_planes_before_relaxing": "V, B at 0.6 Å, V at 1.0 Å, V at 1.8 Å", "bare_work_function_eV": 3.67}, "fit": "5 cells of V₃B₂(100) on 4 of BaSe(100), with [01-1] along [001], in 87.4 Å² and 148 atoms; the film is strained by +3.8% and −1.6% in the plane and −0.1% along its normal", "values": {"electron_barrier_eV": 0.25, "hole_barrier_eV": 2.42, "work_of_separation_J_per_m2": 1.45, "shortest_distance_across_A": 2.46, "interface_dipole_eV": 1.32}, "standard_errors": {}, "definitions": {"electron_barrier_eV": "The substrate's conduction edge less the Fermi level.", "hole_barrier_eV": "The Fermi level less the substrate's valence edge.", "work_of_separation_J_per_m2": "The energy to part the interface into two relaxed slabs, with the film still strained.", "shortest_distance_across_A": "The shortest distance between an atom of the substrate and one of the film.", "interface_dipole_eV": "How far joining raises the film's levels against the substrate's, from where a common vacuum level puts them."}, "search": ["the learned potential PET-MAD, with D3's dispersion, relaxed 30 placings of 3 pairs of endings, and has a work of separation of 1.57 J/m² for this one", "BaSe ends, before relaxing and in one cell of its face, in BaSe, BaSe at 3.3 Å", "V₃B₂ ends, before relaxing and in one cell of its face, in V, B at 0.6 Å, V at 1.0 Å, V at 1.8 Å"], "other_endings": ["in the same DFT with V₃B₂ ending in V, B at 0.4 Å, V at 1.0 Å, B at 1.6 Å, which ranks 0.25 J/m² behind: electron barrier 0.10 eV, hole barrier 2.57 eV, dipole +2.06 eV and work of separation 1.35 J/m²", "in the same DFT with V₃B₂ ending in B, V at 0.4 Å, V at 1.2 Å, B at 1.6 Å, which ranks 0.55 J/m² behind: electron barrier 0.38 eV, hole barrier 2.29 eV, dipole +2.26 eV and work of separation 0.89 J/m²"], "bonding": "shortest distance across 2.46 Å (V–Se, the film's atom first); contacts within 1.17 times their covalent radii and 0.7 Å of both atoms' shortest: V–Se 9.2 per nm² at 2.46–2.71 Å, B–Ba 5.7 per nm² at 2.91–3.40 Å, V–Ba 6.9 per nm² at 3.10–3.83 Å", "structure": {"cell_A": [[4.673, 4.673, 0.0], [-9.347, 9.347, 0.0], [0.0, 0.0, 43.2]], "symbols": "Ba Se Ba Se Ba Se Ba Se Ba Se Ba Se Ba Se Ba Se Ba Se Ba Se Ba Se Ba Se Ba Se Ba Se Ba Se Ba Se Ba Se Ba Se Ba Se Ba Se Ba Se Ba Se Ba Se Ba Se B V V B V B V V B V B V V B V B V V B V B V V B V B V V B V B V V B V B V V B V B V V B V B V V B V B V V B V B V V B V B V V B V B V V B V B V V B V B V V B V B V V B V B V V B V B V V B V B V V B V", "substrate_atoms": 48, "positions_from_the_learned_potential_A": [[-2.33, 7.01, 7.09], [-4.67, 4.68, 7.07], [-4.67, 4.68, 10.32], [-2.34, 7.02, 10.32], [-2.34, 7.01, 13.64], [-4.67, 4.67, 13.64], [-4.67, 4.67, 16.94], [-2.34, 7.01, 16.94], [-2.46, 6.91, 20.25], [-0.13, 9.26, 20.28], [-0.24, 8.82, 23.62], [-2.95, 6.82, 23.52], [-7.01, 7.01, 7.09], [-4.67, 9.35, 7.07], [-4.67, 9.35, 10.32], [-7.01, 7.02, 10.32], [-2.34, 11.68, 13.64], [-4.67, 9.35, 13.64], [-4.67, 9.35, 16.94], [-2.34, 11.68, 16.94], [-2.47, 11.53, 20.19], [-4.84, 9.22, 20.35], [-5.68, 8.62, 23.65], [-2.92, 10.5, 24.05], [2.34, 2.34, 7.09], [0.0, 0.01, 7.07], [0.0, 0.01, 10.32], [2.34, 2.34, 10.32], [-7.01, 11.68, 13.64], [0.0, 0.0, 13.64], [0.0, 0.0, 16.94], [-7.01, 11.68, 16.94], [-6.82, 11.86, 20.18], [-9.15, 9.51, 20.21], [0.56, 0.98, 23.38], [-6.06, 12.38, 23.47], [-2.33, 2.34, 7.09], [0.0, 4.68, 7.07], [0.0, 4.68, 10.32], [-2.34, 2.34, 10.32], [2.34, 7.01, 13.64], [-0.0, 4.67, 13.64], [-0.0, 4.67, 16.94], [-2.34, 2.34, 16.94], [-2.28, 2.41, 20.12], [0.1, 4.75, 20.31], [0.5, 4.96, 23.69], [-2.01, 2.73, 23.25], [-8.02, 10.16, 36.13], [2.3, 2.7, 35.89], [-0.39, 1.8, 35.23], [-5.3, 11.07, 34.8], [-7.43, 10.36, 34.11], [-0.27, 0.29, 33.58], [-6.07, 12.37, 33.12], [0.44, 2.08, 32.35], [-6.81, 10.57, 31.94], [3.79, 4.75, 31.33], [-8.05, 10.15, 30.68], [2.44, 2.74, 30.3], [-0.38, 1.79, 29.53], [-5.23, 11.07, 29.09], [-7.44, 10.34, 28.47], [-0.28, 0.28, 27.83], [-6.08, 12.35, 27.46], [0.44, 2.07, 26.73], [-6.8, 10.55, 26.3], [3.54, 4.42, 25.67], [0.39, 3.62, 36.13], [1.37, 5.5, 35.89], [-1.33, 4.61, 35.23], [3.11, 4.53, 34.8], [0.98, 3.82, 34.11], [-1.21, 3.09, 33.58], [2.34, 5.83, 33.12], [-0.49, 4.89, 32.35], [1.6, 4.03, 31.94], [-1.82, 2.88, 31.33], [0.36, 3.6, 30.7], [1.5, 5.54, 30.3], [-1.31, 4.61, 29.54], [3.16, 4.54, 29.12], [0.96, 3.79, 28.52], [-1.2, 3.07, 27.86], [2.32, 5.81, 27.44], [-0.48, 4.88, 26.79], [1.53, 3.98, 26.44], [-1.89, 2.84, 25.7], [-0.54, 6.42, 36.13], [0.43, 8.31, 35.89], [-2.26, 7.41, 35.23], [-2.5, 2.66, 34.8], [0.04, 6.62, 34.11], [-2.14, 5.89, 33.58], [-3.27, 3.96, 33.12], [-1.43, 7.69, 32.35], [0.67, 6.83, 31.94], [-2.76, 5.69, 31.33], [-0.58, 6.42, 30.7], [0.57, 8.36, 30.3], [-2.24, 7.43, 29.53], [-2.45, 2.66, 29.12], [0.05, 6.62, 28.51], [-2.11, 5.9, 27.88], [-3.25, 3.96, 27.45], [-1.35, 7.71, 26.8], [0.67, 6.82, 26.36], [-2.73, 5.79, 25.73], [-1.48, 9.23, 36.13], [-5.18, 6.44, 35.89], [-3.2, 10.22, 35.23], [-3.43, 5.46, 34.8], [-0.89, 9.42, 34.11], [-3.08, 8.7, 33.58], [-4.2, 6.76, 33.12], [-2.36, 10.49, 32.35], [-4.94, 4.96, 31.94], [-3.69, 8.49, 31.33], [-1.51, 9.23, 30.69], [-5.03, 6.5, 30.3], [-3.16, 10.24, 29.51], [-3.37, 5.49, 29.13], [-0.88, 9.45, 28.51], [-3.02, 8.75, 27.84], [-4.14, 6.8, 27.44], [-2.24, 10.56, 26.61], [-4.87, 5.0, 26.46], [-3.37, 8.51, 25.6], [-7.08, 7.36, 36.13], [-6.11, 9.24, 35.89], [-4.13, 13.02, 35.23], [-4.37, 8.26, 34.8], [-6.5, 7.55, 34.11], [-4.01, 11.5, 33.58], [-5.14, 9.57, 33.12], [-7.97, 8.62, 32.35], [-5.88, 7.76, 31.94], [-4.63, 11.3, 31.33], [-7.11, 7.36, 30.69], [-5.96, 9.29, 30.29], [-4.11, 13.02, 29.51], [-4.3, 8.32, 29.1], [-6.49, 7.57, 28.49], [-3.96, 11.52, 27.79], [-5.08, 9.59, 27.36], [-7.93, 8.66, 26.7], [-5.81, 7.8, 26.45], [-4.68, 11.45, 25.53]], "relaxed_positions_A": [[-2.33, 7.01, 7.09], [-4.67, 4.68, 7.07], [-4.67, 4.68, 10.32], [-2.34, 7.02, 10.32], [-2.34, 7.01, 13.64], [-4.67, 4.67, 13.64], [-4.67, 4.67, 16.94], [-2.34, 7.01, 16.94], [-2.45, 6.94, 20.25], [-0.12, 9.28, 20.23], [-0.27, 8.85, 23.62], [-2.98, 6.85, 23.47], [-7.01, 7.01, 7.09], [-4.67, 9.35, 7.07], [-4.67, 9.35, 10.32], [-7.01, 7.02, 10.32], [-2.34, 11.68, 13.64], [-4.67, 9.35, 13.64], [-4.67, 9.35, 16.94], [-2.34, 11.68, 16.94], [-2.46, 11.56, 20.23], [-4.81, 9.25, 20.28], [-5.71, 8.65, 23.65], [-2.97, 10.52, 24.08], [2.34, 2.34, 7.09], [0.0, 0.01, 7.07], [0.0, 0.01, 10.32], [2.34, 2.34, 10.32], [-7.01, 11.68, 13.64], [0.0, 0.0, 13.64], [0.0, 0.0, 16.94], [-7.01, 11.68, 16.94], [-6.82, 11.87, 20.21], [-9.14, 9.52, 20.19], [0.61, 1.06, 23.41], [-6.1, 12.44, 23.46], [-2.33, 2.34, 7.09], [0.0, 4.68, 7.07], [0.0, 4.68, 10.32], [-2.34, 2.34, 10.32], [2.34, 7.01, 13.64], [0.0, 4.67, 13.64], [0.0, 4.67, 16.94], [-2.34, 2.34, 16.94], [-2.25, 2.43, 20.15], [0.11, 4.77, 20.27], [0.45, 5.03, 23.67], [-2.02, 2.77, 23.27], [-8.01, 10.14, 36.17], [2.31, 2.68, 35.92], [-0.39, 1.78, 35.27], [-5.3, 11.05, 34.84], [-7.43, 10.34, 34.14], [-0.27, 0.27, 33.61], [-6.07, 12.35, 33.15], [0.45, 2.06, 32.38], [-6.81, 10.55, 31.97], [3.79, 4.73, 31.36], [-8.05, 10.13, 30.71], [2.44, 2.72, 30.32], [-0.38, 1.77, 29.55], [-5.23, 11.06, 29.13], [-7.44, 10.32, 28.48], [-0.29, 0.25, 27.85], [-6.08, 12.33, 27.48], [0.41, 2.04, 26.74], [-6.75, 10.49, 26.31], [3.57, 4.39, 25.68], [0.4, 3.6, 36.17], [1.37, 5.48, 35.92], [-1.32, 4.59, 35.27], [3.11, 4.51, 34.84], [0.98, 3.8, 34.14], [-1.2, 3.07, 33.61], [2.34, 5.81, 33.15], [-0.49, 4.87, 32.38], [1.6, 4.01, 31.97], [-1.82, 2.86, 31.36], [0.36, 3.58, 30.73], [1.51, 5.53, 30.33], [-1.32, 4.59, 29.57], [3.15, 4.52, 29.15], [0.94, 3.78, 28.53], [-1.22, 3.05, 27.89], [2.32, 5.8, 27.46], [-0.5, 4.85, 26.81], [1.54, 3.97, 26.44], [-1.81, 2.84, 25.72], [-0.54, 6.41, 36.17], [0.44, 8.29, 35.92], [-2.26, 7.39, 35.27], [-2.49, 2.64, 34.84], [0.05, 6.6, 34.14], [-2.14, 5.87, 33.61], [-3.26, 3.94, 33.15], [-1.42, 7.67, 32.38], [0.67, 6.81, 31.97], [-2.75, 5.67, 31.36], [-0.57, 6.4, 30.73], [0.58, 8.34, 30.32], [-2.23, 7.41, 29.56], [-2.45, 2.64, 29.15], [0.04, 6.59, 28.53], [-2.14, 5.87, 27.9], [-3.24, 3.94, 27.48], [-1.37, 7.68, 26.83], [0.68, 6.82, 26.39], [-2.74, 5.84, 25.72], [-1.47, 9.21, 36.17], [-5.17, 6.42, 35.92], [-3.19, 10.2, 35.27], [-3.43, 5.44, 34.84], [-0.89, 9.4, 34.14], [-3.07, 8.68, 33.61], [-4.2, 6.74, 33.15], [-2.36, 10.47, 32.38], [-4.94, 4.94, 31.97], [-3.69, 8.47, 31.36], [-1.51, 9.21, 30.72], [-5.03, 6.48, 30.32], [-3.16, 10.22, 29.54], [-3.37, 5.46, 29.16], [-0.88, 9.43, 28.54], [-3.04, 8.72, 27.87], [-4.15, 6.77, 27.46], [-2.28, 10.52, 26.67], [-4.87, 4.95, 26.46], [-3.35, 8.41, 25.66], [-7.08, 7.34, 36.17], [-6.11, 9.22, 35.92], [-4.13, 13.0, 35.27], [-4.36, 8.24, 34.84], [-6.5, 7.53, 34.14], [-4.01, 11.48, 33.61], [-5.13, 9.55, 33.15], [-7.96, 8.6, 32.38], [-5.87, 7.74, 31.97], [-4.62, 11.28, 31.36], [-7.11, 7.34, 30.71], [-5.97, 9.28, 30.31], [-4.11, 13.0, 29.53], [-4.3, 8.29, 29.13], [-6.49, 7.53, 28.51], [-3.99, 11.49, 27.81], [-5.08, 9.56, 27.44], [-7.96, 8.64, 26.72], [-5.81, 7.82, 26.44], [-4.73, 11.45, 25.57]], "largest_force_eV_per_A": 0.066}, "notes_on_the_results": {"warnings": ["The interface has rearranged, moving an atom of Se in BaSe by 1.4 Å. The work includes that, and another search could end elsewhere."]}, "run_times": ["structure search with the learned potential PET-MAD and D3 (148 atoms): 317 s on 16 vCPUs (AMD EPYC).", "r²SCAN+rVV10 potentials and edges of a bulk crystal in our DFT code (2 atoms): 7 s on 16 vCPUs (Intel Xeon).", "HSE06 band edges of a bulk crystal in our DFT code (2 atoms): 6 s on 16 vCPUs (AMD EPYC).", "r²SCAN+rVV10 relaxation of a slab in our DFT code, 7 runs (48 to 148 atoms): 35 to 2,680 s each on 16 vCPUs (AMD EPYC, Intel Xeon).", "r²SCAN+rVV10 single point of a slab in our DFT code, 3 runs (148 atoms): 355 to 731 s each on 60 vCPUs (AMD EPYC).", "r²SCAN+rVV10 single point of a slab in our DFT code, 4 runs (48 to 100 atoms): 157 to 293 s each on 16 vCPUs (AMD EPYC, Intel Xeon)."]}